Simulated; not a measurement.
{"formula": "Ta4MnNi", "space_group": "I422", "property": "magnetic ordering temperature, exchange couplings and magnons", "method": {"name": "r²SCAN linear response, with a classical Monte Carlo", "program": "The DFT code and UppASD 6.0.2"}, "notes": ["The spins are turned slightly, with all the electrons free to relax, and the energy is mapped on E = −Σ J e·e over pairs of unit vectors, so a positive J favours parallel spins.", "The Curie–Weiss temperature is much rougher than an ordering temperature, and can have the wrong sign where couplings compete.", "A coupling's neighbours are the number of such pairs that an atom of its first site has, on average.", "The values leave out spin–orbit coupling.", "The remaining notes are on the crystal's structure and ground state.", "r²SCAN can give a metal moments that are too large, or that the real one lacks, and can choose the wrong order."], "caution": "Some of these results are doubtful; see the notes after them.", "structure": {"cell": {"a": 6.201, "c": 4.936}, "sites": [["Ta", "8j", 0.1603, 0.6603, 0.25], ["Mn", "2a", 0, 0, 0], ["Ni", "2b", 0, 0, 0.5]], "relaxed_in": "r²SCAN", "starting_structure": "a guess, made by putting other elements into another crystal's structure, and relaxing or resizing it with learned potentials"}, "values": {"curie_temperature_K": 288, "mean_field_temperature_K": 335, "curie_weiss_temperature_K": 335, "model_keeps_the_order": true, "magnon_bandwidth_meV": 174, "mean_spins_with_what_they_induce_μB": {"Mn": 1.42}, "chief_couplings": [{"pair": "Mn–Mn", "distance_Å": 4.94, "neighbours": 2, "J_meV": 13.8}, {"pair": "Mn–Mn", "distance_Å": 5.03, "neighbours": 8, "J_meV": 2.9}, {"pair": "Mn–Mn", "distance_Å": 6.2, "neighbours": 4, "J_meV": 4.7}, {"pair": "Mn–Mn", "distance_Å": 7.93, "neighbours": 8, "J_meV": 0.7}, {"pair": "Mn–Mn", "distance_Å": 8.61, "neighbours": 8, "J_meV": 0.48}, {"pair": "Mn–Mn", "distance_Å": 8.77, "neighbours": 4, "J_meV": 1.1}]}, "ground_state": {"method": "r²SCAN", "program": "dft", "energy_above_hull_meV_per_atom": 83, "magnetic_order": "ferromagnetic"}, "notes_on_the_results": {"notes": ["In this calculation it is a metal. The moment on Ta (0.15 μB) counts as induced, and not as a spin. Induced moments are by Hirshfeld's partitioning.", "All of one atom's couplings add up to: Mn +86.6 meV. The model fades them out between 12 and 24 Å, and each sum is of the faded ones, though the chief couplings are given whole.", "In the model this order is stable against every small turn, so no spiral, canting or other order lies lower.", "The magnons are from linear spin-wave theory without anisotropy, and the stiffness D of ħω = Dq² is 904 meV Å². That is an exchange stiffness A of 5.4 pJ/m. But the long waves depend too much on distant couplings for that to be given as a value. The higher magnons would be broadened by the electrons' spin flips.", "The response is on a k-mesh of 1,000 points, with a smearing of 0.1 eV.", "A metal's distant couplings converge slowly. In our test on 142 metals of up to 16 atoms, by the force theorem, a k-mesh 1.5 times as fine, with the couplings faded out by 36 Å, changed the mean-field temperature by a median 1%. It changed those stiffnesses and magnon speeds that we would give as values by a median 3%, and one in ten by over 14%, and it reversed the order's stability against small turns in 9 of the metals."]}, "run_times": {"this_property": ["r²SCAN single point (6 atoms, 192 k-points, spin-polarised, light settings): 9 s on 4 vCPUs (Intel Xeon).", "r²SCAN single point with exchange couplings (6 atoms, 10×10×10 k-mesh, spin-polarised): 4.6 min on 8 vCPUs (Intel Xeon).", "UppASD, classical Heisenberg Monte Carlo temperature scan with the model's ground state and spin waves (1 spin and 302 couplings per cell, supercells of some thousands of spins): 5.0 min on 2 vCPUs (AMD EPYC).", "Together these used 48 vCPU-minutes."]}}